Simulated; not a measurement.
{"film": "amorphous InGaZnO₄ (cooled at 3 K/ps)", "defect": "one added F", "series": "Added F atoms in amorphous InGaZnO₄ (cooled at 3 K/ps), from site to site", "method": "Plane-wave PAW DFT in our DFT code, at the one k-point (¼, ¼, ¼) and at the film's own fixed lattice. r²SCAN found the structures, with the middle of a smooth cutoff at 330 eV in the searches and then at 540 eV. HSE06, DD-PBE0 and HISS are single points at those structures, at 510 eV. DD-PBE0 has 1/ε∞ = 0.275 of exact exchange, by the film's calculated ε∞, and HISS is a double range-separated hybrid. An even number of electrons was relaxed without spin, and then tested for a lower magnetic state in r²SCAN, but not in the hybrids. \"HSE06, relaxed\" is no single point, but has each structure converged again in HSE06. At each charge DFT relaxed starting structures about the site. Where a first round of those gave a form of the wanted sort, with an even number of electrons, a learned potential proposed more. The lowest form of that sort was taken, which needn't be the lowest in the cell. Where hops were searched, it then settled, step by step, into any lower minimum that it reaches with its charge kept, either over less than 0.2 eV or, if that minimum is no hop away, by a way no higher than its lowest hop. The film wasn't annealed about it. Only the ion F⁻ was searched, between the film's atoms or in the place of an O that it pushes out. The first starts lay within about 3.5 Å of the chosen O, and were followed wherever they relaxed to. A hop moves the defect by over 1.5 Å, or changes which anions are bonded to each other. It keeps its charge all the way, and in r²SCAN has a barrier back of at least 0.15 eV. Ways on which the charge leaves for a band weren't aimed at, and don't count. A move of under 2.5 Å counts only if the ion both loses a metal and gains one. Changing places with an O was hardly searched. A hop may only cross the void that it's in, and leaving that can take several times as much, so the lowest doesn't show how mobile it is. A hop's barrier is r²SCAN's highest saddle over the start, with no zero-point energy or correction for images. Where it has several, those within 0.1 eV of that one were tested too, and some lower ones, as where its prefactor is large. Its rate adds the waiting time over any of them that lengthens the wait by a quarter or more in some method. An untested one may still be the slowest. A rate is along that one way, and counts no time in any minimum but the start. A hop's end may fall further. A single hop may be undone, so these aren't the activation energies of diffusion. Climbing-image nudged elastic bands (NEBs) ran towards the likeliest neighbouring minima. A saddle was sought at each hump, and any that converged was relaxed down both sides, until saddles, or NEBs with no hump, joined the two ends, or a few rounds had run. The lowest hops found are given, with each sort of end in turn. Rates are from harmonic transition-state theory with quantum modes and no thermal expansion, times Skodje and Truhlar's tunnelling factor for a parabolic barrier. A prefactor is one saddle's rate divided by exp(−barrier/kT), so it includes the zero-point energy, which the barrier leaves out. Every method's rate has r²SCAN's prefactor, in which any other mode within 15 cm⁻¹ of zero counts as 15. The modes are the whole cell's, at the lower cutoff. Structures and charges are r²SCAN's. A way that was still unjoined after a few rounds of NEBs was dropped, unless those put it under every joined hop, in which case more were run. In, Ga and Zn count as bonded to O, F or N within 2.65, 2.35 and 2.5 Å, and to Cl within 0.35 more. Two anions are bonded within 2.1 Å, or 2.3 with Cl. A metal's count of O leaves out an added O₂. Its bond to O is broken or made if it passes that length by 0.15 Å on both sides.", "film's_making": "The film is modelled by 8 cubic, periodic and stoichiometric cells of 168 atoms, with no surface and no hydrogen of their own. A learned potential cooled each from a melt, at 3 K/ps from 1,900 to 700 K, at no pressure. r²SCAN relaxed the cells to zero pressure, though a cube keeps a shear stress of about 1 GPa, and aged them: it put a vacancy (neutral, and +2) or a proton at each O, or a hydride beside each metal atom, relaxed, undid that and relaxed again, and kept any form that was over 0.04 eV lower with no O–O or metal–metal bond. A wider search can still find lower ones. A sputtered or ALD film isn't made so, and its structure may differ.", "known_errors": "At 14 sites of seven such defects in two compositions, r²SCAN's search was repeated with about twice the starts and paths. Two, of F and Cl in an O's place, found lower starts and hadn't ended. Of the others' 14 lowest barriers, eight stayed within 0.05 eV, and six fell, by 3 to 23%, so a lower hop is often missed. Converged again in cells four times as large, in r²SCAN at the lower cutoff, 13 barriers moved by 0.06 eV (root mean square; 4% of their mean), and one of them by about 20%. Another, which moves 26 atoms, didn't converge there. At the same structures, 94 r²SCAN barriers, none of them O₂'s, differed in VASP by 0.05 eV (root mean square; 4% of their mean), and the oxide ion's by 9%. Against the RPA at the same structures, 131 barriers of F, Cl, N₂ and the oxide ion differed by 8% in r²SCAN, 4% in HSE06, 5% in DD-PBE0 and 14% in HISS (root mean squares, over their mean of 1.3 eV). These defects' prefactors weren't tested, and nor was the harmonic approximation.", "lab_check": "We know of no measured barrier or rate that is surely this defect's, so these values are unchecked.", "cell": {"atoms": "In24 Ga24 Zn24 O96", "side_Å": 12.76, "film's_density_g/cm³": 5.88}, "site": "cell 4, site 108, an O that was chosen at random, apart from its cell's others", "charges": [{"charge": "−1", "start": {"it_is": "a fluoride ion", "its_anions": [{"atom": "F", "its_metals_(and_how_many_O_each_has)": "Zn at 1.96 Å (4 O), Zn at 2.02 Å (4 O), Ga at 2.28 Å (4 O)", "Bader_charge_e": -0.8}]}, "search": "21 relaxations at neighbouring places, 27 NEBs and 31 saddles, some of which may be the same", "hops": [{"hop": "F moves to another place", "its_move_Å": 2.98, "its_metals": {"kept": "Ga", "lost": "Zn2", "gained": "Zn"}, "saddles_on_the_way": 1, "film's_change": {"furthest_move": "F by 2.98 Å", "move_over_0.5_Å": "1 F and 1 O", "bonds_broken": "1 Ga–O", "bonds_made": "1 Zn–O"}, "saddle": {"its_unstable_mode_moves_most": "F", "its_anions": [{"atom": "F", "its_metals_(and_how_many_O_each_has)": "Zn at 2.02 Å (4 O), Ga at 2.04 Å (4 O)", "Bader_charge_e": -0.8}], "atoms_within_3.5_Å_of_the_moving_F_xyz": "F 0.00 0.00 0.00; Zn -1.15 0.19 -1.65; Ga 1.62 0.44 -1.16; O 2.17 0.67 0.69; O 0.55 -0.62 -2.36; Zn 1.76 -1.10 1.67; O -2.08 -1.45 -0.91; O -1.28 2.13 -1.84; O -1.28 1.70 2.24; O 0.35 -1.30 2.91; Zn 1.66 2.42 1.32; Zn 0.45 -2.53 -1.94; O 1.82 2.24 -1.49; Zn -0.23 0.48 3.32; Ga -2.66 -1.95 0.72", "imaginary_wavenumber_cm⁻¹": 82}, "end": {"it_is": "a fluoride ion", "its_anions": [{"atom": "F", "its_metals_(and_how_many_O_each_has)": "Zn at 1.99 Å (4 O), Ga at 2.13 Å (4 O)", "Bader_charge_e": -0.81}]}, "end_over_the_start_eV": {"r²SCAN": 0.46, "HSE06": 0.48, "DD-PBE0": 0.5, "HISS": 0.62, "HSE06, relaxed": 0.48}, "barrier_eV": {"r²SCAN": 0.66, "HSE06": 0.67, "DD-PBE0": 0.69, "HISS": 0.8, "HSE06, relaxed": 0.67}, "barrier's_range_across_methods": {"eV": 0.14, "percent_of_their_mean": 20}, "zero-point_change_eV": -0.02, "rates": {"100 °C": {"prefactor_THz": 2.1, "log10_of_the_rate_per_second": {"r²SCAN": 3.4, "HSE06": 3.2, "DD-PBE0": 2.9, "HISS": 1.5, "HSE06, relaxed": 3.2}, "range_in_decades": 1.9}, "250 °C": {"prefactor_THz": 1.9, "log10_of_the_rate_per_second": {"r²SCAN": 5.9, "HSE06": 5.8, "DD-PBE0": 5.6, "HISS": 4.6, "HSE06, relaxed": 5.8}, "range_in_decades": 1.3}, "400 °C": {"prefactor_THz": 1.9, "log10_of_the_rate_per_second": {"r²SCAN": 7.3, "HSE06": 7.2, "DD-PBE0": 7.1, "HISS": 6.3, "HSE06, relaxed": 7.2}, "range_in_decades": 1.0}}}, {"hop": "F moves to another place", "its_move_Å": 3.97, "its_metals": {"kept": "none", "lost": "GaZn2", "gained": "GaZn2"}, "saddles_on_the_way": 1, "film's_change": {"furthest_move": "F by 3.97 Å", "move_over_0.5_Å": "1 F, 1 Zn and 2 O", "bonds_broken": "1 Ga–O", "bonds_made": "1 Zn–O"}, "saddle": {"its_unstable_mode_moves_most": "F", "its_anions": [{"atom": "F", "its_metals_(and_how_many_O_each_has)": "Zn at 1.96 Å (3 O), Zn at 1.97 Å (3 O), Ga at 2.30 Å (4 O)", "Bader_charge_e": -0.8}], "atoms_within_3.5_Å_of_the_moving_F_xyz": "F 0.00 0.00 0.00; Zn 1.88 0.55 -0.12; Zn -1.96 0.21 -0.11; Ga 0.71 -1.52 1.58; O -0.33 -2.38 0.37; O 1.19 2.34 -0.15; O 2.13 -0.35 1.60; O -1.75 2.08 -0.04; O -2.08 0.01 -2.13; O -0.57 -0.91 2.88; Ga -0.35 3.13 0.41; O -2.86 -1.34 0.60; O 2.96 0.13 -1.61; Zn -1.16 -1.68 -2.74", "imaginary_wavenumber_cm⁻¹": 77}, "end": {"it_is": "a fluoride ion", "its_anions": [{"atom": "F", "its_metals_(and_how_many_O_each_has)": "Ga at 2.00 Å (4 O), Zn at 2.19 Å (4 O), Zn at 2.20 Å (4 O)", "Bader_charge_e": -0.81}]}, "end_over_the_start_eV": {"r²SCAN": 0.05, "HSE06": 0.05, "DD-PBE0": 0.05, "HISS": 0.04, "HSE06, relaxed": 0.04}, "barrier_eV": {"r²SCAN": 1.02, "HSE06": 0.89, "DD-PBE0": 0.85, "HISS": 0.63, "HSE06, relaxed": 0.89}, "barrier's_range_across_methods": {"eV": 0.4, "percent_of_their_mean": 46}, "zero-point_change_eV": 0.08, "rates": {"100 °C": {"prefactor_THz": 1.0, "log10_of_the_rate_per_second": {"r²SCAN": -1.8, "HSE06": -0.1, "DD-PBE0": 0.5, "HISS": 3.5, "HSE06, relaxed": 0.0}, "range_in_decades": 5.4}, "250 °C": {"prefactor_THz": 1.7, "log10_of_the_rate_per_second": {"r²SCAN": 2.3, "HSE06": 3.6, "DD-PBE0": 4.0, "HISS": 6.2, "HSE06, relaxed": 3.7}, "range_in_decades": 3.8}, "400 °C": {"prefactor_THz": 2.1, "log10_of_the_rate_per_second": {"r²SCAN": 4.6, "HSE06": 5.6, "DD-PBE0": 5.9, "HISS": 7.6, "HSE06, relaxed": 5.7}, "range_in_decades": 3.0}}}], "barriers_of_the_other_hops_that_were_found,_in_r²SCAN_at_the_lower_cutoff_eV": [1.83, 2.43], "notes": ["r²SCAN's search also met a minimum 0.26 eV under the start, with the defect 5.8 Å away and 4 of the atoms moved by over 0.5 Å."]}], "note_on_the_runs": "A run of rough relaxations has up to four, with the time of all and the steps of the longest.", "run_times": ["rough r²SCAN relaxations of a search, in our DFT code, 6 runs (169 atoms): 153 to 833 s each on 4 vCPUs (AMD EPYC, Intel Xeon).", "rough r²SCAN bands, with their saddles and descents, in our DFT code, 27 runs (169 atoms): 230 to 6,451 s each on 4 vCPUs (AMD EPYC, Intel Xeon).", "r²SCAN saddle search and single point, in our DFT code, 2 runs (169 atoms): 251 to 262 s each on 8 vCPUs (AMD EPYC, AMD EPYC 9755).", "single points in HSE06, DD-PBE0, HISS, with the search for lower states, in our DFT code, 4 runs (169 atoms): 47 to 59 s each on one H100.", "HSE06 saddle search and single point, in our DFT code, 2 runs (169 atoms): 26 to 28 s each on one H100.", "r²SCAN relaxation and single point, in our DFT code, 2 runs (169 atoms): 169 to 254 s each on 8 vCPUs (AMD EPYC, AMD EPYC 9755).", "HSE06 relaxation and single point, in our DFT code, 2 runs (169 atoms): 29 to 33 s each on one H100.", "the whole cell's rough r²SCAN force constants, by finite differences, in our DFT code, 3 runs (169 atoms): 212 to 231 s each on one H100."]}